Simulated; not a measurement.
{"material": "I4₁/amd CaCrO₄(100) on R-3m GaGeTe(0001)", "family": "junctions of semiconductors and insulators", "design": {"substrate": "GaGeTe", "film": "CaCrO4", "fit": 1}, "method": "One abrupt interface between two stoichiometric slabs in vacuum, at 0 K, with the film strained to the substrate. Indices are on the axes of each space group's standard setting. Each crystal was relaxed beforehand in r²SCAN+rVV10 in VASP. The learned potential PET-MAD ranked its faces and endings, and with D3 chose the arrangement, and but for magnetic metals and some other magnets set the film's thinning and inner displacements and each slab's far face, which DFT holds as they are. r²SCAN+rVV10 in our DFT code (PAW, 480 eV, dipole correction) relaxed up to 6 Å on each side of the interface, and the same atoms of each slab alone, for up to three pairs of endings. The values are those of the pair with the highest work of separation less the cost of its two cuts, which is the potential's less what the bare slabs gain in DFT. Band edges are those of the unstrained bulk crystals in HSE06, plus any spin–orbit shift from r²SCAN in VASP, lined up by the atoms' potentials in each slab's middle, and followed to the interface along any field there.", "check_against_measurements": {"summary": "The valence offsets were compared with published measurements on 103 pairs, whatever face was measured, and the conduction offsets on 40, many of them derived from measured gaps. They were 0.91 and 0.93 eV off (root mean square). Half of the valence offsets were within 0.38 eV, but 19 missed by over 1 eV, and the worst by 3.9 eV. Sorted afterwards, those with a face that is said to be made neutral by a partly filled plane, or with a warning of a field, did no better than predicting no change, and those with a gap of over 6 eV were about 1.2 eV off. The work and the dipole are unchecked. About a fifth of the library was added after this comparison: most of its magnets, ordered alloys and semimetals, every crystal of over 24 atoms, and those with Pr, Nd or a noble gas.", "properties": {"valence offset": {"bar": "missed, with a mean error in a change of 0.92 eV, against a bar of 0.35 and 1.76 for predicting no change", "least_change_taken_as_resolved": "0.95 eV"}, "conduction offset": {"bar": "missed, with a mean error in a change of 0.70 eV, against a bar of 0.35 and 1.42 for predicting no change", "least_change_taken_as_resolved": "0.95 eV"}}}, "known_limit": "Our DFT code often warns that a k-mesh, which is shifted off Γ, lacks the crystal's symmetry. For 107 bulk crystals with that warning, the HSE06 gaps were within 0.1 eV of VASP's. Its effect on the slabs is untested.", "warnings": ["Spin–orbit coupling may close or invert GaGeTe's gap, which these edges don't allow for, so they may be out by a few tenths of an eV.", "Nothing tests how far the two crystals would react in time, or whether this interface could be grown. Other faces, endings or oxygen contents can give very different values."], "caution": "Some of these results are doubtful; see the notes after them.", "substrate": {"formula": "GaGeTe", "space_group": "R-3m", "lattice_lengths_A": [4.054, 4.054, 35.182], "face": "(0001)", "cells_in_the_ending": 1, "outer_planes_before_relaxing": "Te, Ga at 1.3 Å", "on_the_relaxed_bare_face": "each element's outermost atom lies at a depth of 0.0 Å for Te, 1.3 Å for Ga and 3.7 Å for Ge", "hse06_gap_eV": 0.8, "r2scan_rvv10_gap_without_spin_orbit_coupling_eV": 0.51, "spin_orbit_coupling_included": true, "bare_ionisation_energy_eV": 4.63, "bare_electron_affinity_eV": 3.82}, "film": {"formula": "CaCrO4", "space_group": "I4_1/amd", "lattice_lengths_A": [7.217, 7.217, 6.256], "face": "(100)", "cells_in_the_ending": 1, "outer_planes_before_relaxing": "O₂, Ca₂Cr₂O₄ at 1.3 Å, O₂ at 2.6 Å", "on_the_relaxed_bare_face": "each element's outermost atom lies at a depth of 0.0 Å for O, 1.2 Å for Cr and 1.4 Å for Ca", "note": "The lattice lengths are the unstrained crystal's, and the bare levels the strained film's.", "hse06_gap_eV": 3.56, "r2scan_rvv10_gap_without_spin_orbit_coupling_eV": 2.47, "spin_orbit_coupling_included": false, "bare_ionisation_energy_eV": 8.7, "bare_electron_affinity_eV": 5.14}, "fit": "2 cells of CaCrO₄(100) on 6 of GaGeTe(0001), with [010] along [10-10], in 85.4 Å² and 192 atoms; the film is strained by −2.7% and −2.8% in the plane and +1.4% along its normal", "values": {"valence_offset_eV": -3.52, "conduction_offset_eV": -0.77, "work_of_separation_J_per_m2": 0.29, "shortest_distance_across_A": 3.17, "interface_dipole_eV": 0.55, "alignment": "staggered (type II), with the lower conduction edge in CaCrO₄ and the higher valence edge in GaGeTe"}, "standard_errors": {"valence_offset_eV": 0.2, "conduction_offset_eV": 0.2, "interface_dipole_eV": 0.2}, "definitions": {"valence_offset_eV": "The film's valence edge less the substrate's.", "conduction_offset_eV": "The film's conduction edge less the substrate's.", "work_of_separation_J_per_m2": "The energy to part the interface into two relaxed slabs, with the film still strained.", "shortest_distance_across_A": "The shortest distance between an atom of the substrate and one of the film.", "interface_dipole_eV": "How far joining raises the film's levels against the substrate's, from where a common vacuum level puts them.", "standard_errors": "Rough allowances for tied endings, a field in a slab, charge in r²SCAN's bands or a semimetal's gap on the k-mesh. They aren't statistical, and leave out the method's own error."}, "search": ["the learned potential PET-MAD, with D3's dispersion, relaxed 32 placings, and has a work of separation of 0.34 J/m² for this one", "GaGeTe ends, before relaxing and in one cell of its face, in Te, Ga at 1.3 Å", "CaCrO₄ ends, before relaxing and in one cell of its face, in O₂, Ca₂Cr₂O₄ at 1.3 Å, O₂ at 2.6 Å"], "other_endings": [], "bonding": "shortest distance across 3.17 Å (O–Te, the film's atom first); contacts within 1.17 times their covalent radii and 0.7 Å of both atoms' shortest: none", "structure": {"cell_A": [[0.0, 7.022, 0.0], [-12.162, 0.0, 0.0], [0.0, 0.0, 53.76]], "symbols": "Te Ga Ge Ge Ga Te Te Ga Ge Ge Ga Te Te Ga Ge Ge Ga Te Te Ga Ge Ge Ga Te Te Ga Ge Ge Ga Te Te Ga Ge Ge Ga Te Te Ga Ge Ge Ga Te Te Ga Ge Ge Ga Te Te Ga Ge Ge Ga Te Te Ga Ge Ge Ga Te Te Ga Ge Ge Ga Te Te Ga Ge Ge Ga Te O O Ca Ca Cr Cr O O O O O O O O Ca Ca Cr Cr O O O O O O O O Ca Ca Cr Cr O O O O O O O O Ca Ca Cr Cr O O O O O O O O Ca Ca Cr Cr O O O O O O O O Ca Ca Cr Cr O O O O O O O O Ca Ca Cr Cr O O O O O O O O Ca Ca Cr Cr O O O O O O O O Ca Ca Cr Cr O O O O O O O O Ca Ca Cr Cr O O O O O O", "substrate_atoms": 72, "positions_from_the_learned_potential_A": [[-8.1, 0.0, 7.12], [-6.07, 1.17, 8.37], [-6.08, 1.17, 10.8], [-8.11, 2.34, 11.61], [-8.11, 2.34, 14.03], [-6.08, 3.51, 15.29], [-8.11, 2.34, 18.86], [-10.13, 3.51, 20.12], [-6.08, 3.51, 22.54], [-6.08, 1.17, 23.35], [-6.08, 1.18, 25.79], [-8.11, 2.35, 27.02], [-10.13, 3.51, 7.12], [-8.1, 4.68, 8.37], [-8.11, 4.68, 10.8], [-10.13, 5.85, 11.61], [-10.13, 5.85, 14.03], [-8.11, 7.02, 15.29], [-10.13, 5.85, 18.86], [-12.16, 7.02, 20.12], [-8.11, 7.02, 22.54], [-8.11, 4.68, 23.35], [-8.11, 4.69, 25.79], [-10.14, 5.85, 27.0], [-4.05, 0.0, 7.12], [-2.02, 1.17, 8.37], [-2.03, 1.17, 10.8], [-4.05, 2.34, 11.61], [-4.05, 2.34, 14.03], [-2.03, 3.51, 15.29], [-4.05, 2.34, 18.86], [-6.08, 3.51, 20.12], [-2.03, 3.51, 22.54], [-2.03, 1.17, 23.35], [-2.04, 1.16, 25.79], [-4.06, 2.34, 27.0], [-6.07, 3.51, 7.12], [-4.05, 4.68, 8.37], [-4.05, 4.68, 10.8], [-6.08, 5.85, 11.61], [-6.08, 5.85, 14.03], [-4.05, 7.02, 15.29], [-6.08, 5.85, 18.86], [-8.11, 7.02, 20.12], [-4.05, 7.02, 22.54], [-4.06, 4.69, 23.36], [-4.06, 4.67, 25.8], [-6.09, 5.86, 27.02], [-12.15, 0.0, 7.12], [-10.13, 1.17, 8.37], [-10.13, 1.17, 10.8], [-12.16, 2.34, 11.61], [-0.0, 2.34, 14.03], [-10.13, 3.51, 15.29], [-12.16, 2.34, 18.86], [-2.03, 3.51, 20.12], [-10.13, 3.51, 22.54], [-10.14, 1.17, 23.36], [-10.14, 1.16, 25.8], [-0.01, 2.33, 27.02], [-2.02, 3.51, 7.12], [-12.16, 4.68, 8.37], [-12.16, 4.68, 10.8], [-2.03, 5.85, 11.61], [-2.03, 5.85, 14.03], [-0.0, 7.02, 15.29], [-2.03, 5.85, 18.86], [-4.05, 7.02, 20.12], [-0.0, 7.02, 22.54], [-0.0, 4.68, 23.35], [-0.0, 4.67, 25.79], [-2.03, 5.84, 27.02], [-9.85, 0.6, 46.64], [-10.42, 4.09, 46.64], [-0.25, 4.1, 45.26], [-7.86, 0.58, 45.26], [-10.88, 0.59, 45.41], [-9.39, 4.1, 45.41], [-11.9, 6.32, 45.47], [-8.37, 5.38, 45.47], [-11.9, 1.87, 45.45], [-8.37, 2.81, 45.45], [-10.32, 4.11, 44.05], [-9.95, 0.57, 44.05], [-0.76, 4.12, 42.99], [-1.26, 0.58, 42.99], [-9.4, 0.59, 41.73], [-10.87, 4.1, 41.73], [-7.85, 4.1, 41.7], [-0.26, 0.59, 41.7], [-8.83, 2.81, 41.73], [-11.44, 1.89, 41.73], [-8.84, 5.4, 41.71], [-11.43, 6.32, 41.7], [-1.19, 0.6, 40.36], [-0.84, 4.1, 40.36], [-9.96, 0.6, 39.43], [-10.31, 4.1, 39.42], [-0.29, 4.1, 38.06], [-7.82, 0.59, 38.06], [-10.87, 0.59, 38.06], [-9.4, 4.11, 38.06], [-11.81, 6.28, 38.07], [-8.46, 5.44, 38.07], [-11.81, 1.93, 38.06], [-8.46, 2.77, 38.06], [-10.31, 4.11, 36.7], [-9.96, 0.59, 36.7], [-0.84, 4.11, 35.77], [-1.19, 0.59, 35.76], [-9.4, 0.6, 34.43], [-10.87, 4.1, 34.43], [-7.84, 4.12, 34.43], [-0.27, 0.58, 34.43], [-8.83, 2.82, 34.38], [-11.43, 1.87, 34.37], [-8.83, 5.4, 34.42], [-11.44, 6.31, 34.43], [-1.28, 0.56, 33.13], [-0.75, 4.07, 33.13], [-9.97, 0.37, 32.06], [-10.3, 4.29, 32.05], [-0.24, 4.14, 30.9], [-7.87, 0.52, 30.9], [-10.89, 0.59, 30.72], [-9.38, 4.07, 30.72], [-11.93, 6.36, 30.42], [-8.34, 5.32, 30.42], [-11.89, 1.89, 30.89], [-8.38, 2.78, 30.89], [-10.41, 3.88, 29.5], [-9.85, 0.78, 29.51], [-3.77, 0.6, 46.64], [-4.34, 4.09, 46.64], [-6.33, 4.1, 45.26], [-1.78, 0.58, 45.26], [-4.8, 0.59, 45.41], [-3.31, 4.1, 45.41], [-5.82, 6.32, 45.47], [-2.29, 5.38, 45.47], [-5.82, 1.87, 45.45], [-2.29, 2.81, 45.45], [-4.24, 4.11, 44.05], [-3.87, 0.57, 44.05], [-6.85, 4.12, 42.99], [-7.34, 0.58, 42.99], [-3.32, 0.59, 41.73], [-4.79, 4.1, 41.73], [-1.77, 4.1, 41.7], [-6.34, 0.59, 41.7], [-2.75, 2.81, 41.73], [-5.35, 1.89, 41.73], [-2.76, 5.4, 41.71], [-5.35, 6.32, 41.7], [-7.27, 0.6, 40.36], [-6.92, 4.1, 40.36], [-3.88, 0.6, 39.43], [-4.23, 4.1, 39.42], [-6.37, 4.1, 38.06], [-1.74, 0.59, 38.06], [-4.78, 0.59, 38.06], [-3.32, 4.11, 38.06], [-5.73, 6.28, 38.07], [-2.38, 5.44, 38.07], [-5.73, 1.93, 38.06], [-2.38, 2.77, 38.06], [-4.23, 4.11, 36.7], [-3.88, 0.59, 36.7], [-6.92, 4.11, 35.77], [-7.27, 0.59, 35.76], [-3.32, 0.59, 34.43], [-4.79, 4.11, 34.43], [-1.76, 4.09, 34.43], [-6.35, 0.6, 34.43], [-2.75, 2.8, 34.43], [-5.36, 1.89, 34.42], [-2.76, 5.38, 34.37], [-5.35, 6.33, 34.38], [-7.35, 0.62, 33.13], [-6.83, 4.14, 33.13], [-3.89, 0.78, 32.05], [-4.21, 3.89, 32.06], [-6.32, 4.03, 30.9], [-1.79, 0.63, 30.9], [-4.81, 0.56, 30.72], [-3.3, 4.11, 30.72], [-5.81, 6.29, 30.89], [-2.3, 5.4, 30.89], [-5.85, 1.81, 30.42], [-2.26, 2.85, 30.43], [-4.34, 4.29, 29.51], [-3.77, 0.37, 29.49]], "relaxed_positions_A": [[-8.1, 0.0, 7.12], [-6.07, 1.17, 8.37], [-6.08, 1.17, 10.8], [-8.11, 2.34, 11.61], [-8.11, 2.34, 14.03], [-6.08, 3.51, 15.29], [-8.11, 2.34, 18.86], [-10.13, 3.51, 20.12], [-6.08, 3.51, 22.54], [-6.08, 1.16, 23.33], [-6.08, 1.17, 25.76], [-8.1, 2.34, 27.02], [-10.13, 3.51, 7.12], [-8.1, 4.68, 8.37], [-8.11, 4.68, 10.8], [-10.13, 5.85, 11.61], [-10.13, 5.85, 14.03], [-8.11, 7.02, 15.29], [-10.13, 5.85, 18.86], [-12.16, 7.02, 20.12], [-8.11, 7.02, 22.54], [-8.11, 4.67, 23.33], [-8.11, 4.69, 25.76], [-10.14, 5.84, 27.02], [-4.05, 0.0, 7.12], [-2.02, 1.17, 8.37], [-2.03, 1.17, 10.8], [-4.05, 2.34, 11.61], [-4.05, 2.34, 14.03], [-2.03, 3.51, 15.29], [-4.05, 2.34, 18.86], [-6.08, 3.51, 20.12], [-2.03, 3.51, 22.54], [-2.03, 1.16, 23.33], [-2.03, 1.16, 25.76], [-4.05, 2.33, 27.02], [-6.07, 3.51, 7.12], [-4.05, 4.68, 8.37], [-4.05, 4.68, 10.8], [-6.08, 5.85, 11.61], [-6.08, 5.85, 14.03], [-4.05, 7.02, 15.29], [-6.08, 5.85, 18.86], [-8.11, 7.02, 20.12], [-4.05, 7.02, 22.54], [-4.05, 4.68, 23.35], [-4.05, 4.66, 25.79], [-6.09, 5.85, 27.02], [-12.15, 0.0, 7.12], [-10.13, 1.17, 8.37], [-10.13, 1.17, 10.8], [-12.16, 2.34, 11.61], [0.0, 2.34, 14.03], [-10.13, 3.51, 15.29], [-12.16, 2.34, 18.86], [-2.03, 3.51, 20.12], [-10.13, 3.51, 22.54], [-10.13, 1.17, 23.35], [-10.13, 1.15, 25.79], [-0.02, 2.33, 27.03], [-2.02, 3.51, 7.12], [-12.16, 4.68, 8.37], [-12.16, 4.68, 10.8], [-2.03, 5.85, 11.61], [-2.03, 5.85, 14.03], [0.0, 7.02, 15.29], [-2.03, 5.85, 18.86], [-4.05, 7.02, 20.12], [0.0, 7.02, 22.54], [0.0, 4.67, 23.33], [0.0, 4.67, 25.76], [-2.01, 5.84, 27.03], [-9.85, 0.59, 46.62], [-10.42, 4.08, 46.62], [-0.25, 4.09, 45.23], [-7.86, 0.58, 45.23], [-10.88, 0.58, 45.38], [-9.39, 4.09, 45.38], [-11.9, 6.31, 45.44], [-8.37, 5.38, 45.45], [-11.9, 1.87, 45.42], [-8.37, 2.8, 45.42], [-10.32, 4.1, 44.02], [-9.95, 0.57, 44.02], [-0.76, 4.11, 42.97], [-1.26, 0.57, 42.97], [-9.4, 0.59, 41.7], [-10.87, 4.1, 41.7], [-7.85, 4.1, 41.67], [-0.26, 0.59, 41.67], [-8.83, 2.81, 41.7], [-11.43, 1.88, 41.7], [-8.84, 5.39, 41.68], [-11.43, 6.32, 41.68], [-1.19, 0.6, 40.33], [-0.84, 4.09, 40.34], [-9.96, 0.59, 39.4], [-10.31, 4.1, 39.4], [-0.29, 4.1, 38.04], [-7.82, 0.59, 38.04], [-10.86, 0.59, 38.04], [-9.4, 4.1, 38.04], [-11.81, 6.28, 38.04], [-8.46, 5.43, 38.04], [-11.81, 1.92, 38.03], [-8.46, 2.76, 38.03], [-10.31, 4.11, 36.68], [-9.96, 0.58, 36.68], [-0.84, 4.1, 35.74], [-1.19, 0.59, 35.74], [-9.4, 0.59, 34.38], [-10.87, 4.09, 34.38], [-7.84, 4.11, 34.4], [-0.26, 0.57, 34.4], [-8.84, 2.82, 34.36], [-11.43, 1.87, 34.35], [-8.84, 5.4, 34.4], [-11.43, 6.31, 34.4], [-1.27, 0.55, 33.11], [-0.75, 4.05, 33.11], [-9.95, 0.37, 32.06], [-10.32, 4.3, 32.05], [-0.24, 4.13, 30.83], [-7.87, 0.54, 30.83], [-10.89, 0.6, 30.73], [-9.38, 4.07, 30.72], [-11.92, 6.36, 30.43], [-8.35, 5.33, 30.43], [-11.9, 1.88, 30.92], [-8.37, 2.79, 30.92], [-10.4, 3.87, 29.49], [-9.87, 0.79, 29.5], [-3.77, 0.59, 46.62], [-4.34, 4.08, 46.62], [-6.33, 4.09, 45.23], [-1.78, 0.58, 45.23], [-4.79, 0.58, 45.38], [-3.31, 4.09, 45.38], [-5.82, 6.31, 45.44], [-2.29, 5.38, 45.45], [-5.82, 1.87, 45.42], [-2.29, 2.8, 45.42], [-4.24, 4.1, 44.02], [-3.87, 0.57, 44.02], [-6.84, 4.11, 42.97], [-7.34, 0.57, 42.97], [-3.32, 0.59, 41.7], [-4.79, 4.1, 41.7], [-1.76, 4.1, 41.67], [-6.34, 0.59, 41.67], [-2.75, 2.81, 41.7], [-5.35, 1.88, 41.7], [-2.76, 5.39, 41.68], [-5.35, 6.32, 41.68], [-7.27, 0.6, 40.33], [-6.92, 4.09, 40.34], [-3.88, 0.59, 39.4], [-4.23, 4.1, 39.4], [-6.37, 4.1, 38.04], [-1.74, 0.59, 38.04], [-4.78, 0.59, 38.04], [-3.32, 4.1, 38.04], [-5.73, 6.28, 38.04], [-2.38, 5.43, 38.04], [-5.73, 1.92, 38.03], [-2.38, 2.76, 38.03], [-4.23, 4.11, 36.68], [-3.88, 0.58, 36.68], [-6.92, 4.1, 35.74], [-7.27, 0.59, 35.74], [-3.32, 0.58, 34.38], [-4.79, 4.1, 34.38], [-1.76, 4.09, 34.4], [-6.34, 0.6, 34.4], [-2.75, 2.8, 34.41], [-5.35, 1.89, 34.41], [-2.76, 5.38, 34.35], [-5.35, 6.33, 34.35], [-7.35, 0.63, 33.11], [-6.84, 4.14, 33.11], [-3.87, 0.79, 32.05], [-4.24, 3.88, 32.06], [-6.32, 4.05, 30.83], [-1.79, 0.62, 30.83], [-4.81, 0.56, 30.72], [-3.29, 4.11, 30.73], [-5.82, 6.3, 30.92], [-2.29, 5.39, 30.92], [-5.84, 1.82, 30.43], [-2.26, 2.85, 30.43], [-4.32, 4.31, 29.5], [-3.79, 0.36, 29.49]], "largest_force_eV_per_A": 0.015}, "notes_on_the_results": {"warnings": ["In r²SCAN's narrower gaps the two crystals' bands overlap, so charge that passes between them may make the offsets too small."]}, "run_times": ["structure search with the learned potential PET-MAD and D3 (192 atoms): 401 s on 16 vCPUs (AMD EPYC).", "r²SCAN+rVV10 potentials and edges of a bulk crystal in our DFT code, 2 runs (6 to 12 atoms): 5 to 6 s each on 16 vCPUs (AMD EPYC, Intel Xeon).", "HSE06 band edges of a bulk crystal in our DFT code, 2 runs (6 to 12 atoms): 11 to 15 s each on 16 vCPUs (AMD EPYC, Intel Xeon).", "r²SCAN+rVV10 relaxation of a slab in our DFT code, 3 runs (72 to 192 atoms): 144 to 621 s each on 16 vCPUs (Intel Xeon).", "r²SCAN+rVV10 single point of a slab in our DFT code, 3 runs (72 to 192 atoms): 104 to 617 s each on 16 vCPUs (Intel Xeon)."]}